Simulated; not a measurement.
{"material": "amorphous Si₆₆Mg₃₄ oxide", "family": "silicate, aluminate and oxynitride glasses", "design": {"Al": 0, "Mg": 34, "Sr": 0, "La": 0, "Y": 0, "Sc": 0, "Ta": 0, "Ti": 0, "nitrogen": 0}, "nominal_atomic_percent": {"Si": 24.81, "Mg": 12.78, "O": 62.41}, "method": "One small cell of this glass, which a learned potential quenched from the melt. r²SCAN in the DFT code relaxed the atoms without spin, in a cell whose volume the potential had set, and HSE06 was run on the result. A gap lies between a cell's highest filled and lowest empty levels at Γ, so tail and defect states count. The formation energy is from the elements' crystals and O₂ and N₂ molecules, with no correction. The quench is many orders of magnitude faster than any real melt's, and the glass has no hydrogen or pores, so a deposited film may be denser or lighter. This composition may crystallise or unmix when it is really melted.", "check_against_measurements": "None of these values has been checked against measurements.", "atoms_in_the_cell": {"Mg": 10, "O": 50, "Si": 20}, "shows_crystalline_order": false, "formation_energy_ev_per_atom": -2.905, "r2scan_gap_ev": 4.445, "hse06_gap_ev": 5.561, "relaxation": {"converged": true, "steps": 6, "energy_change_ev": -0.091, "largest_force_left_ev_per_angstrom": 0.046}, "structure_from_the_learned_potential": {"cubic_cell_side_angstrom": 10.307, "positions_angstrom": {"Mg": [[7.908, 2.198, 1.997], [1.287, 8.08, 8.264], [4.489, 1.974, 1.444], [2.824, 5.003, 3.631], [0.892, 5.94, 0.866], [0.76, 2.689, 2.148], [9.371, 7.209, 3.376], [6.821, 4.441, 6.055], [9.842, 9.773, 1.889], [6.787, 2.262, 9.188]], "O": [[7.491, 6.973, 3.595], [8.141, 2.988, 0.177], [5.273, 5.509, 6.004], [9.327, 5.016, 4.829], [8.794, 6.411, 9.443], [5.393, 2.9, 5.105], [3.505, 0.483, 2.714], [7.362, 5.841, 1.273], [6.568, 4.516, 3.562], [8.909, 7.784, 5.829], [2.479, 6.094, 2.025], [0.58, 6.823, 4.729], [7.291, 9.673, 5.348], [3.782, 8.379, 1.676], [6.607, 2.697, 7.257], [1.125, 9.687, 9.373], [9.39, 9.143, 3.666], [0.071, 1.764, 9.868], [1.779, 0.963, 4.891], [4.009, 2.415, 7.41], [1.714, 6.552, 9.498], [2.622, 1.705, 9.594], [1.733, 8.539, 6.463], [0.284, 4.044, 0.789], [1.225, 3.903, 3.693], [0.988, 0.7, 2.371], [3.067, 4.299, 8.97], [5.598, 10.132, 1.3], [4.955, 2.668, 9.956], [5.103, 8.196, 6.199], [8.231, 5.539, 6.934], [4.016, 3.579, 2.886], [9.671, 4.027, 8.615], [0.151, 6.233, 7.315], [8.197, 0.319, 1.434], [3.139, 6.73, 5.059], [4.205, 6.321, 10.291], [1.169, 1.295, 7.482], [3.603, 6.647, 7.717], [9.679, 7.257, 1.42], [5.157, 0.498, 6.089], [10.218, 2.671, 5.675], [6.896, 0.362, 9.4], [5.214, 9.247, 3.846], [2.042, 8.881, 3.813], [5.066, 6.304, 2.502], [9.726, 0.087, 5.943], [6.086, 2.142, 2.598], [9.302, 2.829, 3.173], [7.435, 8.348, 0.383]], "Si": [[4.584, 9.549, 2.415], [9.246, 5.51, 8.199], [2.036, 0.177, 3.488], [5.708, 9.45, 5.384], [5.466, 3.294, 3.532], [5.313, 2.053, 6.505], [8.281, 6.991, 0.57], [6.634, 5.962, 2.763], [0.576, 1.218, 6.0], [9.611, 6.313, 5.869], [9.671, 3.222, 10.029], [4.355, 6.744, 6.257], [10.074, 3.624, 4.361], [3.681, 2.789, 8.958], [8.835, 9.28, 5.167], [3.155, 5.921, 9.099], [3.861, 6.764, 1.514], [1.246, 0.933, 9.066], [7.063, 9.957, 0.485], [1.862, 7.826, 5.074]]}}, "structure_relaxed_by_dft": {"cubic_cell_side_angstrom": 10.307, "positions_angstrom": {"Mg": [[7.93, 2.169, 2.003], [1.453, 8.099, 8.255], [4.561, 1.919, 1.445], [2.844, 5.011, 3.631], [0.876, 5.925, 0.864], [0.757, 2.701, 2.167], [9.323, 7.197, 3.388], [6.769, 4.446, 6.133], [9.843, 9.751, 1.891], [6.791, 2.216, 9.195]], "O": [[7.441, 7.001, 3.568], [8.144, 2.96, 0.18], [5.218, 5.502, 6.093], [9.325, 5.051, 4.802], [8.818, 6.413, 9.454], [5.382, 2.916, 5.125], [3.504, 0.478, 2.708], [7.358, 5.802, 1.274], [6.552, 4.527, 3.585], [8.897, 7.786, 5.824], [2.478, 6.084, 2.011], [0.584, 6.848, 4.725], [7.295, 9.694, 5.313], [3.805, 8.356, 1.67], [6.601, 2.685, 7.271], [1.185, 9.697, 9.342], [9.399, 9.128, 3.66], [0.03, 1.736, 9.809], [1.757, 0.997, 4.847], [4.017, 2.385, 7.426], [1.723, 6.545, 9.523], [2.588, 1.753, 9.592], [1.744, 8.586, 6.438], [0.289, 4.012, 0.77], [1.221, 3.938, 3.688], [0.985, 0.703, 2.342], [3.112, 4.316, 8.942], [5.602, 10.158, 1.342], [4.956, 2.644, 9.961], [5.141, 8.19, 6.226], [8.243, 5.549, 6.923], [4.018, 3.56, 2.904], [9.647, 4.033, 8.609], [0.175, 6.229, 7.306], [8.209, 0.297, 1.428], [3.149, 6.76, 5.062], [4.216, 6.322, 10.283], [1.185, 1.302, 7.449], [3.531, 6.728, 7.73], [9.666, 7.225, 1.434], [5.158, 0.498, 6.079], [10.216, 2.699, 5.669], [6.87, 0.331, 9.417], [5.184, 9.207, 3.868], [2.018, 8.893, 3.791], [5.038, 6.26, 2.504], [9.722, 0.106, 5.916], [6.117, 2.153, 2.623], [9.306, 2.855, 3.176], [7.409, 8.32, 0.431]], "Si": [[4.583, 9.534, 2.432], [9.258, 5.525, 8.186], [2.024, 0.186, 3.471], [5.714, 9.446, 5.39], [5.467, 3.289, 3.548], [5.314, 2.045, 6.51], [8.266, 6.963, 0.581], [6.616, 5.952, 2.754], [0.572, 1.236, 5.974], [9.623, 6.326, 5.876], [9.662, 3.206, 10.009], [4.338, 6.774, 6.285], [10.076, 3.651, 4.358], [3.691, 2.791, 8.962], [8.84, 9.284, 5.159], [3.159, 5.926, 9.099], [3.864, 6.746, 1.503], [1.246, 0.944, 9.033], [7.057, 9.934, 0.495], [1.862, 7.848, 5.066]]}}, "run_times": ["a learned potential's quench at 7 K/ps in LAMMPS, 4 melts to a run, 4 runs (399 atoms): 4,050 to 5,088 s each on 4 vCPUs (AMD EPYC).", "a learned potential's quench of 6 small cells in LAMMPS (80 atoms): 322 s on 4 vCPUs (AMD EPYC).", "r²SCAN relaxation, 6 runs (80 to 82 atoms): 25 to 55 s each on 16 vCPUs (AMD EPYC, Intel Xeon).", "r²SCAN single point, 6 runs (80 to 82 atoms): 6 to 15 s each on 16 vCPUs (AMD EPYC, Intel Xeon).", "HSE06 single point, 6 runs (80 to 82 atoms): 13 to 23 s each on 16 vCPUs (AMD EPYC, Intel Xeon)."]}